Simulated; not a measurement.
{"formula": "BaAu3Al4", "space_group": "P4/mmm", "property": "orbital make-up of the electronic states", "method": {"name": "r²SCAN, with Löwdin's projections of the states", "program": "our DFT code", "known_error": "In our tests on 61 crystals, our DFT code and VASP agreed within 0.05 eV on a centre and 1 point on a share nine times in ten, but another choice of orbitals often changes a share by 10 to 60% of itself, and typically moves a centre by 0.1 eV, or by 0.3 for an early metal's d and 0.7 for a metal's p."}, "notes": ["Our DFT code projects the states on free atoms' orbitals, made orthogonal by Löwdin's method, and our own script averages over energy, so counts and shares are approximate.", "A shell's centre is the mean energy of the middle 80% of its filled states, over all its element's atoms, and its marks are the means around their 10% and 90% points. Its count includes its share of the bonds, so a formally empty shell has one too.", "Energies are from the Fermi level, and states are counted down to −12 eV, or −17 for Ba 5p and Al 3p. A shell may have gaps between its marks, so its centre is a mean and needn't be a level. Weight in a distant band can pull a mark far out, and the centre too.", "Densities of states are of both spins, and are converged to about 5%, except beside narrow peaks and in dips. Those at the Fermi level are averaged over about 0.1 eV, so beside a steep edge they take in its tail.", "The rest of the states lies in shells that aren't named, such as most elements' outer s, or in no orbital, as between the atoms. Most metals' empty p shells aren't projected on, so their neighbours' counts and shares take in part of that weight.", "The empty d shell of Ba is projected on for the shares, and not for the counts.", "The d shell of Ba is wide enough to take in part of the neighbours' states, so its weight at the Fermi level can be too high.", "These states are calculated without spin–orbit coupling, which would split Au 5d and Ba 5p."], "structure": {"cell": {"a": 4.378, "c": 8.808}, "sites": [["Ba", "1a", 0, 0, 0], ["Au", "1b", 0, 0, 0.5], ["Au", "2h", 0.5, 0.5, 0.1758], ["Al", "4i", 0, 0.5, 0.3357]], "relaxed_in": "r²SCAN", "starting_structure": "a guess, made by putting other elements into a known structure and scaling its cell"}, "values": {"filled_shells": {"Ba 5p": {"electrons_per_atom": 6.0, "centre_eV": -13.34, "lower_mark_eV": -13.5, "upper_mark_eV": -12.3}, "Au 5d": {"electrons_per_atom": 9.6, "centre_eV": -5.55, "lower_mark_eV": -6.8, "upper_mark_eV": -4.3}, "Al 3p": {"electrons_per_atom": 2.3, "centre_eV": -3.62, "lower_mark_eV": -7.9, "upper_mark_eV": -0.5}}, "states_at_the_fermi_level_per_eV_per_atom": 0.39, "mean_states_per_eV_per_atom_in_ranges_from_the_fermi_level": {"−1.5 to 0 eV": 0.44, "−0.3 to 0 eV": 0.42, "0 to 0.3 eV": 0.36, "0 to 1.5 eV": 0.31}, "shares_at_the_fermi_level_percent": {"Al 3p": 48, "Ba 5d": 18, "Au 5d": 8, "the rest": 27}, "states_at_the_fermi_level_per_eV_per_atom_of_its_element": {"Ba 5d": 0.56, "Au 5d": 0.079, "Al 3p": 0.38}}, "ground_state": {"method": "r²SCAN", "program": "our DFT code", "energy_above_hull_meV_per_atom": 23, "magnetic_order": "none"}, "notes_on_the_results": {"notes": ["Within 1.5 eV of the Fermi level the density of states, per eV and atom and averaged over about 0.1 eV, is highest (0.52) at −1.25 eV. It stays above half of that from −1.63 to +0.93 eV, which reaches beyond those 1.5 eV. Within 1.5 eV of the Fermi level it is lowest (0.21) at +1.15 eV."]}, "run_times": {"this_property": ["Our DFT code, r²SCAN single point with density of states, 2 runs (8 atoms, 256 k-points, 1,800-point k-mesh for the density of states): 12 to 16 s each on 16 vCPUs (AMD EPYC).", "Of these, the runs added for the analysis of the shells (methods run: r²SCAN) used 4.3 vCPU-minutes.", "Of these, the runs added for the analysis of the Fermi level (methods run: r²SCAN) used 3.2 vCPU-minutes.", "A calculation may also rest on runs that weren't added for it."]}}